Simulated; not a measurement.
{"material": "amorphous Al₄₄Si₄₀Ta₁₆ oxynitride with 16% N", "family": "silicate, aluminate and oxynitride glasses", "design": {"Al": 44, "Mg": 0, "Sr": 0, "La": 0, "Y": 0, "Sc": 0, "Ta": 16, "Ti": 0, "nitrogen": 16}, "nominal_atomic_percent": {"Al": 16.16, "Si": 14.69, "Ta": 5.88, "O": 53.14, "N": 10.12}, "method": "One small cell of this glass, which a learned potential quenched from the melt. r²SCAN in the DFT code relaxed the atoms without spin, in a cell whose volume the potential had set, and HSE06 was run on the result. A gap lies between a cell's highest filled and lowest empty levels at Γ, so tail and defect states count. The formation energy is from the elements' crystals and O₂ and N₂ molecules, with no correction. The quench is many orders of magnitude faster than any real melt's, and the glass has no hydrogen or pores, so a deposited film may be denser or lighter. This composition may crystallise, unmix or lose nitrogen when it is really melted.", "check_against_measurements": "None of these values has been checked against measurements.", "atoms_in_the_cell": {"Al": 13, "N": 8, "O": 44, "Si": 12, "Ta": 5}, "shows_crystalline_order": false, "formation_energy_ev_per_atom": -2.656, "r2scan_gap_ev": 2.585, "hse06_gap_ev": 3.594, "relaxation": {"converged": true, "steps": 20, "energy_change_ev": -0.422, "largest_force_left_ev_per_angstrom": 0.054}, "structure_from_the_learned_potential": {"cubic_cell_side_angstrom": 10.254, "positions_angstrom": {"Al": [[1.276, 6.831, 8.147], [8.147, 2.129, 2.47], [2.84, 1.384, 7.999], [2.672, 10.071, 5.171], [4.716, 1.716, 0.653], [9.277, 5.207, 2.648], [0.768, 1.641, 5.636], [0.795, 9.608, 7.802], [7.889, 5.659, 5.283], [8.647, 0.897, 9.752], [2.472, 1.524, 2.602], [6.352, 5.772, 2.403], [0.407, 7.249, 1.269]], "N": [[7.787, 9.509, 10.166], [5.401, 3.187, 10.011], [7.54, 9.58, 6.563], [1.831, 0.436, 6.71], [7.858, 4.133, 9.05], [9.402, 3.447, 2.33], [0.559, 5.03, 7.96], [9.555, 8.663, 4.689]], "O": [[3.565, 0.964, 9.674], [2.15, 6.958, 1.126], [1.833, 1.111, 4.197], [8.964, 0.681, 2.917], [1.704, 2.749, 1.715], [0.366, 6.378, 3.177], [9.827, 8.641, 1.949], [0.935, 3.362, 5.716], [10.035, 1.563, 0.301], [7.421, 9.041, 3.647], [7.785, 5.639, 3.527], [6.161, 7.403, 1.739], [6.578, 1.782, 6.125], [9.275, 6.029, 1.062], [3.896, 8.581, 0.189], [7.598, 2.08, 0.68], [5.994, 8.323, 8.888], [4.384, 0.207, 5.264], [6.624, 2.537, 3.179], [1.467, 2.403, 8.341], [2.908, 4.184, 9.369], [1.791, 5.932, 5.797], [7.291, 4.365, 6.265], [7.053, 4.78, 1.178], [4.582, 2.824, 4.814], [0.283, 7.11, 9.609], [9.297, 1.409, 5.923], [8.306, 6.843, 8.407], [2.884, 6.898, 8.709], [9.626, 5.623, 5.585], [7.289, 7.204, 5.696], [1.709, 9.539, 9.312], [7.739, 1.629, 8.207], [0.7, 8.011, 6.985], [2.204, 8.493, 4.549], [5.47, 0.222, 1.104], [0.379, 4.05, 10.207], [5.109, 4.749, 3.084], [4.361, 1.987, 7.297], [9.424, 10.005, 8.368], [4.493, 5.886, 0.153], [2.541, 0.072, 1.635], [4.163, 2.266, 2.306], [5.186, 4.712, 8.001]], "Si": [[4.477, 4.543, 9.464], [9.016, 9.361, 3.125], [5.167, 3.171, 3.329], [0.213, 2.85, 1.176], [1.413, 3.86, 8.926], [0.663, 4.826, 6.217], [4.94, 1.6, 5.812], [7.866, 8.602, 5.18], [7.969, 0.96, 6.68], [3.291, 7.015, 0.006], [7.024, 3.546, 0.21], [2.82, 9.886, 0.137]], "Ta": [[6.6, 3.45, 7.674], [6.07, 8.823, 0.527], [9.234, 5.525, 9.442], [0.772, 7.364, 4.834], [7.806, 8.662, 8.38]]}}, "structure_relaxed_by_dft": {"cubic_cell_side_angstrom": 10.254, "positions_angstrom": {"Al": [[1.151, 6.669, 7.971], [8.14, 2.142, 2.461], [2.899, 1.473, 7.982], [2.776, 10.093, 5.22], [4.683, 1.713, 0.67], [9.456, 5.201, 2.893], [0.843, 1.625, 5.689], [0.807, 9.638, 7.882], [7.877, 5.569, 5.262], [8.644, 0.887, 9.713], [2.485, 1.507, 2.635], [6.516, 5.8, 2.242], [0.396, 7.385, 1.02]], "N": [[7.774, 9.493, 10.095], [5.301, 3.258, 10.111], [7.613, 9.616, 6.506], [1.92, 0.414, 6.775], [7.746, 4.062, 8.886], [9.423, 3.437, 2.429], [0.342, 4.884, 8.001], [9.755, 8.868, 4.678]], "O": [[3.565, 0.95, 9.641], [2.099, 7.047, 1.058], [1.873, 1.072, 4.233], [8.889, 0.657, 2.884], [1.696, 2.7, 1.727], [0.445, 6.358, 3.552], [9.892, 8.663, 1.901], [1.27, 3.298, 5.839], [9.983, 1.545, 0.367], [7.573, 8.827, 3.669], [7.797, 5.672, 3.498], [6.269, 7.414, 1.577], [6.632, 1.843, 6.025], [9.464, 6.053, 1.267], [3.885, 8.599, 0.092], [7.557, 2.121, 0.657], [5.954, 8.454, 8.743], [4.458, 0.289, 5.22], [6.63, 2.542, 3.167], [1.467, 2.346, 8.46], [2.776, 4.235, 9.435], [1.483, 5.989, 6.111], [6.9, 4.471, 6.188], [7.321, 4.918, 0.877], [4.612, 2.936, 4.769], [0.16, 6.964, 9.506], [9.358, 1.497, 5.984], [8.071, 6.797, 8.71], [2.723, 6.908, 8.634], [9.456, 4.887, 5.41], [7.818, 7.176, 5.897], [1.6, 9.487, 9.45], [7.651, 1.595, 8.184], [0.597, 8.078, 7.016], [2.434, 8.482, 4.619], [5.501, 0.237, 1.082], [0.275, 4.02, 0.031], [5.231, 4.753, 2.82], [4.457, 2.074, 7.249], [9.422, 10.047, 8.371], [4.419, 5.972, 0.084], [2.623, 0.073, 1.653], [4.153, 2.259, 2.326], [5.015, 4.691, 8.014]], "Si": [[4.346, 4.579, 9.494], [9.088, 9.352, 3.101], [5.191, 3.212, 3.262], [0.187, 2.822, 1.249], [1.276, 3.819, 8.987], [0.529, 4.633, 6.265], [5.001, 1.688, 5.729], [8.1, 8.612, 5.215], [7.992, 1.009, 6.66], [3.198, 7.064, 10.151], [6.969, 3.532, 0.097], [2.804, 9.897, 0.138]], "Ta": [[6.427, 3.465, 7.597], [6.041, 8.855, 0.414], [9.041, 5.494, 9.675], [0.905, 7.533, 4.95], [7.785, 8.646, 8.306]]}}, "run_times": ["a learned potential's quench at 7 K/ps in LAMMPS, 4 melts to a run, 4 runs (400 to 403 atoms): 3,144 to 3,178 s each on 4 vCPUs (AMD EPYC).", "a learned potential's quench of 6 small cells in LAMMPS (82 atoms): 246 s on 4 vCPUs (AMD EPYC).", "r²SCAN relaxation, 6 runs (76 to 82 atoms): 32 to 70 s each on 16 vCPUs (AMD EPYC, Intel Xeon).", "r²SCAN single point, 6 runs (76 to 82 atoms): 5 to 12 s each on 16 vCPUs (AMD EPYC, Intel Xeon).", "HSE06 single point, 6 runs (76 to 82 atoms): 11 to 34 s each on 16 vCPUs (AMD EPYC, Intel Xeon)."]}